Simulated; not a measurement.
{"material": "amorphous Al₆₁Si₃₂Ti₇ oxide", "family": "silicate, aluminate and oxynitride glasses", "design": {"Al": 61, "Mg": 0, "Sr": 0, "La": 0, "Y": 0, "Sc": 0, "Ta": 0, "Ti": 7, "nitrogen": 0}, "nominal_atomic_percent": {"Al": 22.64, "Si": 11.87, "Ti": 2.6, "O": 62.89}, "method": "One small cell of this glass, which a learned potential quenched from the melt. r²SCAN in the DFT code relaxed the atoms without spin, in a cell whose volume the potential had set, and HSE06 was run on the result. A gap lies between a cell's highest filled and lowest empty levels at Γ, so tail and defect states count. The formation energy is from the elements' crystals and O₂ and N₂ molecules, with no correction. The quench is many orders of magnitude faster than any real melt's, and the glass has no hydrogen or pores, so a deposited film may be denser or lighter. This composition may crystallise or unmix when it is really melted.", "check_against_measurements": "None of these values has been checked against measurements.", "atoms_in_the_cell": {"Al": 18, "O": 51, "Si": 10, "Ti": 2}, "shows_crystalline_order": false, "formation_energy_ev_per_atom": -3.034, "r2scan_gap_ev": 3.181, "hse06_gap_ev": 4.532, "relaxation": {"converged": true, "steps": 6, "energy_change_ev": -0.083, "largest_force_left_ev_per_angstrom": 0.043}, "structure_from_the_learned_potential": {"cubic_cell_side_angstrom": 10.124, "positions_angstrom": {"Al": [[1.475, 2.398, 1.221], [2.914, 0.022, 7.449], [9.671, 3.96, 9.893], [6.79, 2.613, 4.573], [2.343, 7.604, 3.571], [5.809, 0.671, 0.522], [0.153, 0.868, 9.105], [4.893, 7.893, 5.786], [8.78, 3.288, 2.096], [8.633, 9.513, 1.863], [0.133, 6.676, 5.168], [8.826, 9.881, 4.687], [9.96, 6.262, 2.24], [9.461, 2.128, 6.587], [8.023, 7.46, 7.131], [7.63, 7.358, 4.153], [0.775, 1.252, 3.795], [3.508, 1.653, 4.726]], "O": [[3.636, 7.085, 4.642], [0.718, 7.525, 9.342], [9.066, 6.394, 3.778], [5.117, 7.203, 9.325], [7.217, 0.436, 1.545], [3.461, 1.133, 6.331], [3.799, 4.73, 3.36], [7.476, 8.744, 3.113], [4.021, 4.842, 8.794], [0.96, 5.15, 5.053], [9.899, 6.961, 6.897], [1.983, 2.678, 4.541], [9.049, 1.275, 7.991], [8.347, 8.343, 5.508], [0.182, 2.377, 2.49], [1.571, 0.16, 8.426], [0.999, 8.01, 4.536], [6.296, 8.166, 7.109], [4.697, 0.228, 1.911], [3.812, 5.989, 1.068], [6.097, 6.644, 4.526], [6.782, 3.74, 8.165], [6.103, 4.948, 0.239], [8.11, 3.244, 0.304], [7.409, 0.859, 4.565], [3.139, 4.243, 6.235], [9.979, 0.991, 5.319], [5.919, 4.03, 5.543], [5.652, 2.307, 0.016], [9.746, 10.036, 3.133], [2.795, 8.549, 2.195], [3.965, 8.72, 7.363], [4.643, 6.191, 6.637], [7.541, 3.331, 3.209], [7.638, 5.777, 6.684], [9.642, 4.745, 1.426], [8.055, 3.087, 5.991], [0.693, 3.202, 6.791], [9.564, 9.776, 0.183], [1.652, 6.18, 2.517], [2.284, 0.896, 1.09], [2.343, 3.846, 1.332], [9.24, 7.659, 1.322], [2.547, 0.588, 3.593], [5.514, 9.782, 9.272], [5.2, 9.233, 4.632], [8.296, 7.874, 8.836], [10.036, 5.115, 8.741], [2.146, 6.211, 7.658], [0.479, 2.467, 9.911], [5.165, 1.824, 4.103]], "Si": [[9.466, 8.174, 9.875], [0.642, 6.402, 8.161], [4.772, 5.76, 9.934], [3.072, 10.101, 2.12], [3.472, 5.368, 7.387], [6.611, 3.512, 9.766], [5.297, 8.49, 8.378], [1.612, 3.834, 5.658], [2.889, 5.13, 2.066], [7.123, 4.278, 6.687]], "Ti": [[4.724, 5.44, 4.765], [6.05, 0.083, 3.461]]}}, "structure_relaxed_by_dft": {"cubic_cell_side_angstrom": 10.124, "positions_angstrom": {"Al": [[1.469, 2.385, 1.211], [2.858, 10.121, 7.423], [9.676, 3.974, 9.892], [6.778, 2.615, 4.576], [2.36, 7.609, 3.568], [5.819, 0.669, 0.53], [0.13, 0.882, 9.091], [4.868, 7.904, 5.821], [8.768, 3.294, 2.113], [8.623, 9.515, 1.876], [0.17, 6.688, 5.181], [8.798, 9.89, 4.677], [9.973, 6.267, 2.239], [9.456, 2.126, 6.593], [8.036, 7.469, 7.139], [7.646, 7.356, 4.17], [0.756, 1.245, 3.795], [3.494, 1.653, 4.71]], "O": [[3.637, 7.082, 4.667], [0.743, 7.535, 9.352], [9.092, 6.412, 3.781], [5.124, 7.18, 9.314], [7.216, 0.442, 1.562], [3.409, 1.088, 6.299], [3.838, 4.776, 3.352], [7.476, 8.747, 3.133], [4.025, 4.818, 8.797], [0.971, 5.153, 5.061], [9.92, 6.991, 6.906], [1.979, 2.695, 4.529], [9.009, 1.299, 8.003], [8.354, 8.341, 5.517], [0.163, 2.347, 2.471], [1.518, 0.134, 8.395], [1.049, 8.021, 4.569], [6.289, 8.165, 7.117], [4.69, 0.239, 1.919], [3.805, 5.988, 1.055], [6.112, 6.626, 4.512], [6.814, 3.762, 8.165], [6.095, 4.924, 0.254], [8.117, 3.253, 0.306], [7.388, 0.862, 4.547], [3.135, 4.233, 6.24], [9.959, 0.991, 5.318], [5.92, 4.048, 5.548], [5.665, 2.296, 10.116], [9.745, 10.018, 3.143], [2.792, 8.556, 2.193], [3.956, 8.718, 7.374], [4.651, 6.183, 6.647], [7.52, 3.355, 3.21], [7.668, 5.783, 6.668], [9.662, 4.742, 1.436], [8.061, 3.093, 5.975], [0.698, 3.178, 6.787], [9.548, 9.784, 0.181], [1.667, 6.179, 2.537], [2.277, 0.876, 1.047], [2.358, 3.822, 1.368], [9.251, 7.662, 1.317], [2.528, 0.599, 3.568], [5.505, 9.762, 9.294], [5.192, 9.203, 4.618], [8.314, 7.888, 8.842], [10.027, 5.133, 8.737], [2.15, 6.207, 7.653], [0.49, 2.481, 9.894], [5.158, 1.828, 4.109]], "Si": [[9.488, 8.19, 9.878], [0.647, 6.42, 8.168], [4.774, 5.738, 9.927], [3.066, 10.108, 2.108], [3.473, 5.35, 7.386], [6.619, 3.503, 9.758], [5.292, 8.487, 8.387], [1.611, 3.829, 5.662], [2.891, 5.125, 2.066], [7.144, 4.286, 6.672]], "Ti": [[4.741, 5.46, 4.765], [6.036, 0.072, 3.46]]}}, "run_times": ["a learned potential's quench at 7 K/ps in LAMMPS, 4 melts to a run, 4 runs (396 to 399 atoms): 5,288 to 5,336 s each on 4 vCPUs (AMD EPYC).", "a learned potential's quench of 6 small cells in LAMMPS (81 atoms): 313 s on 4 vCPUs (AMD EPYC).", "r²SCAN relaxation, 6 runs (78 to 81 atoms): 13 to 60 s each on 16 vCPUs (AMD EPYC, Intel Xeon).", "r²SCAN single point, 6 runs (78 to 81 atoms): 9 to 15 s each on 16 vCPUs (AMD EPYC, Intel Xeon).", "HSE06 single point, 6 runs (78 to 81 atoms): 17 to 36 s each on 16 vCPUs (AMD EPYC)."]}